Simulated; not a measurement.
{"series": "Solutes and the host's own atoms diffusing along the Σ5 (310)[001] symmetric tilt boundary of Au (fcc)", "what_changes": "the moving element", "about": "These values are gathered from the members' own records, and the series may have further members that aren't given here. A pair of members is compared in the methods that have both. The methods disagree on it if two put it in opposite orders, each by more than any stated margin, and it's otherwise too close to tell if one is within that margin. Signs are counted likewise. A percentage is null where the mean size is within the margin. Agreement between methods doesn't show that they're right.", "quantities": [{"quantity": "activation energy in the easiest direction, in eV", "methods_and_checks": [{"for": ["H", "B", "C", "N", "O", "F", "Si", "S", "Cl", "Cu", "Ga", "Ge", "Pd", "Ag", "Au's own atoms"], "about": "r²SCAN forms and saddles in the DFT code, from a learned potential's search, with the other methods as single points on those structures, scaled to their own lattices. They're at 0 K, with one defect in a small periodic cell. Each activation energy counts from the lowest state in its own cell, so a boundary that binds the mover can have a higher one than the crystal and still carry more. H, B, C, N and O were made to travel only as interstitials. This sort missed its lab check, of activation energies in metals. Differences between guests in one metal were off by 0.41 eV, or 148% of their measured size. Differences between metals' self-diffusion were off by 0.50 eV, or 54% of their measured size. Most guests' measurements are of the triple product, which includes segregation, and were compared with the route's top over the guest in the perfect crystal. The median of three of our higher-energy boundaries stood for a polycrystal. Each was taken in its easiest direction, though a real polycrystal needs the harder ones too."}, {"for": ["Cr"], "about": "r²SCAN forms and saddles in the DFT code, from a learned potential's search, with the other methods as single points on those structures, scaled to their own lattices. They're at 0 K, with one defect in a small periodic cell. Each activation energy counts from the lowest state in its own cell, so a boundary that binds the mover can have a higher one than the crystal and still carry more. H, B, C, N and O were made to travel only as interstitials. This sort missed its lab check, of activation energies in metals. Differences between guests in one metal were off by 0.41 eV, or 148% of their measured size. Differences between metals' self-diffusion were off by 0.50 eV, or 54% of their measured size. Most guests' measurements are of the triple product, which includes segregation, and were compared with the route's top over the guest in the perfect crystal. The median of three of our higher-energy boundaries stood for a polycrystal. Each was taken in its easiest direction, though a real polycrystal needs the harder ones too."}], "members": [{"member": "H", "r²SCAN": 0.13, "RPBE": 0.13}, {"member": "B", "r²SCAN": 0.23, "PBEsol": 0.32, "RPBE": 0.18}, {"member": "C", "PBEsol": 0.47}, {"member": "N", "r²SCAN": 0.54, "PBEsol": 0.47}, {"member": "O", "note": "In PBEsol, no value that counts from the lowest state at the boundary is given. Another form or spin state lies over 0.05 eV below r²SCAN's lowest there, in that method.", "r²SCAN": 0.32, "RPBE": 0.3}, {"member": "F", "r²SCAN": 0.41, "RPBE": 0.42}, {"member": "Si"}, {"member": "S", "note": "For S in place of Au, with one Au vacancy, at the boundary: in this narrow cell it can travel through its periodic image, by a closed row of displaced atoms or by leaving a part of itself behind, which is no lone defect's route. Such forms, and the hops whose proposed paths do so, were set aside. For S in place of Au, with one Au vacancy, at the boundary: at its highest point along [001] the two sides have sheared by 0.4 Å, which one defect couldn't do to a wide boundary, so that barrier may depend on the cell's width.", "r²SCAN": 0.62, "PBEsol": 0.77, "RPBE": 0.35}, {"member": "Cl", "note": "For Cl in place of Au, with one Au vacancy, at the boundary: in this narrow cell it can travel through its periodic image, by a closed row of displaced atoms or by leaving a part of itself behind, which is no lone defect's route. Such forms, and the hops whose proposed paths do so, were set aside. For Cl in place of Au, with one Au vacancy, at the boundary: at its highest point along [001] the two sides have sheared by 0.4 Å, which one defect couldn't do to a wide boundary, so that barrier may depend on the cell's width. For Cl in place of Au, with one Au vacancy, at the boundary: its highest hop along [001] moves 3 atoms at once, by 6.9 Å in all, in a cell only 7.7 Å wide, so its barrier may depend on that width.", "r²SCAN": 0.75, "RPBE": 0.61}, {"member": "Cr", "note": "For Cr in place of Au, with one Au vacancy, at the boundary: its highest hop along [001] moves 6 atoms at once, by 8.6 Å in all, in a cell only 7.7 Å wide, so its barrier may depend on that width. For Cr as an interstitial, or on a site beside an interstitial Au atom, at the boundary: the host can rebuild around it into a structure that is 0.16 eV lower in r²SCAN, at the relaxations' settings. That was set aside, so its forms here are only metastable, and a route through rebuilt ones might have a lower top."}, {"member": "Cu", "note": "For Cu as an interstitial, or on a site beside an interstitial Au atom, at the boundary: in this narrow cell it can travel through its periodic image, by a closed row of displaced atoms or by leaving a part of itself behind, which is no lone defect's route. Such forms, and the hops whose proposed paths do so, were set aside. ", "r²SCAN": 0.66, "PBEsol": 0.81, "RPBE": 0.61}, {"member": "Ga", "r²SCAN": 0.54, "PBEsol": 0.7, "RPBE": 0.51}, {"member": "Ge", "note": "This cell has three times the area of our usual one for this boundary, in which a defect can join its own image, so other movers' values in that one aren't strictly comparable.", "r²SCAN": 0.59, "PBEsol": 0.76, "RPBE": 0.53}, {"member": "Pd", "note": "For Pd as an interstitial, or on a site beside an interstitial Au atom, at the boundary: in this narrow cell it can travel through its periodic image, by a closed row of displaced atoms or by leaving a part of itself behind, which is no lone defect's route. Such forms, and the hops whose proposed paths do so, were set aside. For Pd as an interstitial, or on a site beside an interstitial Au atom, at the boundary: at its highest point in either direction the two sides have sheared by 0.5 Å, which one defect couldn't do to a wide boundary, so that barrier may depend on the cell's width.", "r²SCAN": 0.95, "PBEsol": 1.16, "RPBE": 0.78}, {"member": "Ag", "r²SCAN": 0.7, "PBEsol": 0.82, "RPBE": 0.55}, {"member": "Au's own atoms", "r²SCAN": 0.43, "PBEsol": 0.49, "RPBE": 0.33}]}, {"quantity": "segregation energy of the lowest state, in eV (negative where it's bound)", "methods_and_checks": [{"for": ["H", "B", "C", "N", "O", "F", "Si", "S", "Cl", "Cu", "Ga", "Ge", "Pd", "Ag"], "about": "r²SCAN forms and saddles in the DFT code, from a learned potential's search, with the other methods as single points on those structures, scaled to their own lattices. They're at 0 K, with one defect in a small periodic cell. Each activation energy counts from the lowest state in its own cell, so a boundary that binds the mover can have a higher one than the crystal and still carry more. H, B, C, N and O were made to travel only as interstitials. This sort missed its lab check, of activation energies in metals. Differences between guests in one metal were off by 0.41 eV, or 148% of their measured size. Differences between metals' self-diffusion were off by 0.50 eV, or 54% of their measured size. Most guests' measurements are of the triple product, which includes segregation, and were compared with the route's top over the guest in the perfect crystal. The median of three of our higher-energy boundaries stood for a polycrystal. Each was taken in its easiest direction, though a real polycrystal needs the harder ones too."}, {"for": ["Cr"], "about": "r²SCAN forms and saddles in the DFT code, from a learned potential's search, with the other methods as single points on those structures, scaled to their own lattices. They're at 0 K, with one defect in a small periodic cell. Each activation energy counts from the lowest state in its own cell, so a boundary that binds the mover can have a higher one than the crystal and still carry more. H, B, C, N and O were made to travel only as interstitials. This sort missed its lab check, of activation energies in metals. Differences between guests in one metal were off by 0.41 eV, or 148% of their measured size. Differences between metals' self-diffusion were off by 0.50 eV, or 54% of their measured size. Most guests' measurements are of the triple product, which includes segregation, and were compared with the route's top over the guest in the perfect crystal. The median of three of our higher-energy boundaries stood for a polycrystal. Each was taken in its easiest direction, though a real polycrystal needs the harder ones too."}], "members": [{"member": "H", "RPBE": -0.34}, {"member": "B", "r²SCAN": -0.71, "PBEsol": -0.87, "RPBE": -0.51}, {"member": "C", "r²SCAN": -0.88, "PBEsol": -1.01, "RPBE": -0.77}, {"member": "N", "r²SCAN": -0.71, "PBEsol": -0.87, "RPBE": -0.64}, {"member": "O", "note": "In PBEsol, no value that counts from the lowest state at the boundary is given. Another form or spin state lies over 0.05 eV below r²SCAN's lowest there, in that method.", "r²SCAN": -0.58, "RPBE": -0.51}, {"member": "F", "r²SCAN": -0.25, "RPBE": -0.25}, {"member": "Si", "r²SCAN": -1.16, "PBEsol": -1.18, "RPBE": -1.02}, {"member": "S", "note": "For S in place of Au, with one Au vacancy, at the boundary: in this narrow cell it can travel through its periodic image, by a closed row of displaced atoms or by leaving a part of itself behind, which is no lone defect's route. Such forms, and the hops whose proposed paths do so, were set aside. For S in place of Au, with one Au vacancy, at the boundary: at its highest point along [001] the two sides have sheared by 0.4 Å, which one defect couldn't do to a wide boundary, so that barrier may depend on the cell's width.", "r²SCAN": -0.8, "PBEsol": -0.96}, {"member": "Cl", "note": "For Cl in place of Au, with one Au vacancy, at the boundary: in this narrow cell it can travel through its periodic image, by a closed row of displaced atoms or by leaving a part of itself behind, which is no lone defect's route. Such forms, and the hops whose proposed paths do so, were set aside. For Cl in place of Au, with one Au vacancy, at the boundary: at its highest point along [001] the two sides have sheared by 0.4 Å, which one defect couldn't do to a wide boundary, so that barrier may depend on the cell's width. For Cl in place of Au, with one Au vacancy, at the boundary: its highest hop along [001] moves 3 atoms at once, by 6.9 Å in all, in a cell only 7.7 Å wide, so its barrier may depend on that width.", "r²SCAN": -0.69, "PBEsol": -0.93, "RPBE": -0.58}, {"member": "Cr", "note": "For Cr in place of Au, with one Au vacancy, at the boundary: its highest hop along [001] moves 6 atoms at once, by 8.6 Å in all, in a cell only 7.7 Å wide, so its barrier may depend on that width. For Cr as an interstitial, or on a site beside an interstitial Au atom, at the boundary: the host can rebuild around it into a structure that is 0.16 eV lower in r²SCAN, at the relaxations' settings. That was set aside, so its forms here are only metastable, and a route through rebuilt ones might have a lower top.", "r²SCAN": -0.01, "PBEsol": -0.02, "RPBE": -0.01}, {"member": "Cu", "note": "For Cu as an interstitial, or on a site beside an interstitial Au atom, at the boundary: in this narrow cell it can travel through its periodic image, by a closed row of displaced atoms or by leaving a part of itself behind, which is no lone defect's route. Such forms, and the hops whose proposed paths do so, were set aside. ", "r²SCAN": -0.23, "PBEsol": -0.26, "RPBE": -0.18}, {"member": "Ga", "RPBE": -0.45}, {"member": "Ge", "note": "This cell has three times the area of our usual one for this boundary, in which a defect can join its own image, so other movers' values in that one aren't strictly comparable.", "r²SCAN": -0.55, "PBEsol": -0.55}, {"member": "Pd", "note": "For Pd as an interstitial, or on a site beside an interstitial Au atom, at the boundary: in this narrow cell it can travel through its periodic image, by a closed row of displaced atoms or by leaving a part of itself behind, which is no lone defect's route. Such forms, and the hops whose proposed paths do so, were set aside. For Pd as an interstitial, or on a site beside an interstitial Au atom, at the boundary: at its highest point in either direction the two sides have sheared by 0.5 Å, which one defect couldn't do to a wide boundary, so that barrier may depend on the cell's width.", "r²SCAN": 0.04, "PBEsol": 0.03, "RPBE": 0.03}, {"member": "Ag", "r²SCAN": -0.03, "PBEsol": -0.02, "RPBE": -0.05}]}, {"quantity": "activation energy in the easiest direction less the perfect crystal's, in eV", "methods_and_checks": [{"for": ["H", "B", "C", "N", "O", "F", "Si", "S", "Cl", "Cu", "Ga", "Ge", "Pd", "Ag", "Au's own atoms"], "about": "r²SCAN forms and saddles in the DFT code, from a learned potential's search, with the other methods as single points on those structures, scaled to their own lattices. They're at 0 K, with one defect in a small periodic cell. Each activation energy counts from the lowest state in its own cell, so a boundary that binds the mover can have a higher one than the crystal and still carry more. H, B, C, N and O were made to travel only as interstitials. This sort missed its lab check, of activation energies in metals. Differences between guests in one metal were off by 0.41 eV, or 148% of their measured size. Differences between metals' self-diffusion were off by 0.50 eV, or 54% of their measured size. Most guests' measurements are of the triple product, which includes segregation, and were compared with the route's top over the guest in the perfect crystal. The median of three of our higher-energy boundaries stood for a polycrystal. Each was taken in its easiest direction, though a real polycrystal needs the harder ones too."}, {"for": ["Cr"], "about": "r²SCAN forms and saddles in the DFT code, from a learned potential's search, with the other methods as single points on those structures, scaled to their own lattices. They're at 0 K, with one defect in a small periodic cell. Each activation energy counts from the lowest state in its own cell, so a boundary that binds the mover can have a higher one than the crystal and still carry more. H, B, C, N and O were made to travel only as interstitials. This sort missed its lab check, of activation energies in metals. Differences between guests in one metal were off by 0.41 eV, or 148% of their measured size. Differences between metals' self-diffusion were off by 0.50 eV, or 54% of their measured size. Most guests' measurements are of the triple product, which includes segregation, and were compared with the route's top over the guest in the perfect crystal. The median of three of our higher-energy boundaries stood for a polycrystal. Each was taken in its easiest direction, though a real polycrystal needs the harder ones too."}], "members": [{"member": "H", "r²SCAN": -0.04, "PBEsol": -0.01, "RPBE": -0.01}, {"member": "B", "RPBE": -0.41}, {"member": "C", "r²SCAN": 0.04, "PBEsol": -0.05, "RPBE": 0.07}, {"member": "N", "r²SCAN": -0.18, "PBEsol": -0.26, "RPBE": -0.14}, {"member": "O", "note": "In PBEsol, no value that counts from the lowest state at the boundary is given. Another form or spin state lies over 0.05 eV below r²SCAN's lowest there, in that method.", "r²SCAN": -0.25, "RPBE": -0.26}, {"member": "F", "r²SCAN": -0.42, "PBEsol": -0.64, "RPBE": -0.19}, {"member": "Si"}, {"member": "S", "note": "For S in place of Au, with one Au vacancy, at the boundary: in this narrow cell it can travel through its periodic image, by a closed row of displaced atoms or by leaving a part of itself behind, which is no lone defect's route. Such forms, and the hops whose proposed paths do so, were set aside. For S in place of Au, with one Au vacancy, at the boundary: at its highest point along [001] the two sides have sheared by 0.4 Å, which one defect couldn't do to a wide boundary, so that barrier may depend on the cell's width.", "r²SCAN": 0.04, "PBEsol": -0.13, "RPBE": -0.08}, {"member": "Cl", "note": "For Cl in place of Au, with one Au vacancy, at the boundary: in this narrow cell it can travel through its periodic image, by a closed row of displaced atoms or by leaving a part of itself behind, which is no lone defect's route. Such forms, and the hops whose proposed paths do so, were set aside. For Cl in place of Au, with one Au vacancy, at the boundary: at its highest point along [001] the two sides have sheared by 0.4 Å, which one defect couldn't do to a wide boundary, so that barrier may depend on the cell's width. For Cl in place of Au, with one Au vacancy, at the boundary: its highest hop along [001] moves 3 atoms at once, by 6.9 Å in all, in a cell only 7.7 Å wide, so its barrier may depend on that width.", "r²SCAN": 0.01, "PBEsol": -0.03, "RPBE": -0.07}, {"member": "Cr", "note": "For Cr in place of Au, with one Au vacancy, at the boundary: its highest hop along [001] moves 6 atoms at once, by 8.6 Å in all, in a cell only 7.7 Å wide, so its barrier may depend on that width. For Cr as an interstitial, or on a site beside an interstitial Au atom, at the boundary: the host can rebuild around it into a structure that is 0.16 eV lower in r²SCAN, at the relaxations' settings. That was set aside, so its forms here are only metastable, and a route through rebuilt ones might have a lower top."}, {"member": "Cu", "note": "For Cu as an interstitial, or on a site beside an interstitial Au atom, at the boundary: in this narrow cell it can travel through its periodic image, by a closed row of displaced atoms or by leaving a part of itself behind, which is no lone defect's route. Such forms, and the hops whose proposed paths do so, were set aside. ", "r²SCAN": -0.27, "RPBE": -0.18}, {"member": "Ga", "r²SCAN": -0.09, "PBEsol": -0.28, "RPBE": -0.03}, {"member": "Ge", "note": "This cell has three times the area of our usual one for this boundary, in which a defect can join its own image, so other movers' values in that one aren't strictly comparable.", "r²SCAN": -0.07, "PBEsol": -0.26, "RPBE": -0.06}, {"member": "Pd", "note": "For Pd as an interstitial, or on a site beside an interstitial Au atom, at the boundary: in this narrow cell it can travel through its periodic image, by a closed row of displaced atoms or by leaving a part of itself behind, which is no lone defect's route. Such forms, and the hops whose proposed paths do so, were set aside. For Pd as an interstitial, or on a site beside an interstitial Au atom, at the boundary: at its highest point in either direction the two sides have sheared by 0.5 Å, which one defect couldn't do to a wide boundary, so that barrier may depend on the cell's width.", "PBEsol": -0.59}, {"member": "Ag", "r²SCAN": -0.28, "PBEsol": -0.48, "RPBE": -0.24}, {"member": "Au's own atoms", "r²SCAN": -0.51, "PBEsol": -0.79}]}, {"quantity": "activation energy of that mover's dilute flux in the easiest direction less the perfect crystal's, in eV (with the segregation energy counted)", "methods_and_checks": [{"for": ["H", "B", "C", "N", "O", "F", "Si", "S", "Cl", "Cu", "Ga", "Ge", "Pd", "Ag"], "about": "r²SCAN forms and saddles in the DFT code, from a learned potential's search, with the other methods as single points on those structures, scaled to their own lattices. They're at 0 K, with one defect in a small periodic cell. Each activation energy counts from the lowest state in its own cell, so a boundary that binds the mover can have a higher one than the crystal and still carry more. H, B, C, N and O were made to travel only as interstitials. This sort missed its lab check, of activation energies in metals. Differences between guests in one metal were off by 0.41 eV, or 148% of their measured size. Differences between metals' self-diffusion were off by 0.50 eV, or 54% of their measured size. Most guests' measurements are of the triple product, which includes segregation, and were compared with the route's top over the guest in the perfect crystal. The median of three of our higher-energy boundaries stood for a polycrystal. Each was taken in its easiest direction, though a real polycrystal needs the harder ones too."}, {"for": ["Cr"], "about": "r²SCAN forms and saddles in the DFT code, from a learned potential's search, with the other methods as single points on those structures, scaled to their own lattices. They're at 0 K, with one defect in a small periodic cell. Each activation energy counts from the lowest state in its own cell, so a boundary that binds the mover can have a higher one than the crystal and still carry more. H, B, C, N and O were made to travel only as interstitials. This sort missed its lab check, of activation energies in metals. Differences between guests in one metal were off by 0.41 eV, or 148% of their measured size. Differences between metals' self-diffusion were off by 0.50 eV, or 54% of their measured size. Most guests' measurements are of the triple product, which includes segregation, and were compared with the route's top over the guest in the perfect crystal. The median of three of our higher-energy boundaries stood for a polycrystal. Each was taken in its easiest direction, though a real polycrystal needs the harder ones too."}], "members": [{"member": "H", "r²SCAN": -0.42, "RPBE": -0.35}, {"member": "B", "r²SCAN": -1.09, "PBEsol": -1.31, "RPBE": -0.91}, {"member": "C", "r²SCAN": -0.84, "PBEsol": -1.07, "RPBE": -0.7}, {"member": "N", "r²SCAN": -0.89, "PBEsol": -1.13, "RPBE": -0.78}, {"member": "O", "note": "In PBEsol, no value that counts from the lowest state at the boundary is given. Another form or spin state lies over 0.05 eV below r²SCAN's lowest there, in that method.", "r²SCAN": -0.83, "RPBE": -0.77}, {"member": "F", "r²SCAN": -0.67, "PBEsol": -1.02}, {"member": "Si", "PBEsol": -1.28, "RPBE": -0.87}, {"member": "S", "note": "For S in place of Au, with one Au vacancy, at the boundary: in this narrow cell it can travel through its periodic image, by a closed row of displaced atoms or by leaving a part of itself behind, which is no lone defect's route. Such forms, and the hops whose proposed paths do so, were set aside. For S in place of Au, with one Au vacancy, at the boundary: at its highest point along [001] the two sides have sheared by 0.4 Å, which one defect couldn't do to a wide boundary, so that barrier may depend on the cell's width.", "r²SCAN": -0.76, "PBEsol": -1.09, "RPBE": -0.8}, {"member": "Cl", "note": "For Cl in place of Au, with one Au vacancy, at the boundary: in this narrow cell it can travel through its periodic image, by a closed row of displaced atoms or by leaving a part of itself behind, which is no lone defect's route. Such forms, and the hops whose proposed paths do so, were set aside. For Cl in place of Au, with one Au vacancy, at the boundary: at its highest point along [001] the two sides have sheared by 0.4 Å, which one defect couldn't do to a wide boundary, so that barrier may depend on the cell's width. For Cl in place of Au, with one Au vacancy, at the boundary: its highest hop along [001] moves 3 atoms at once, by 6.9 Å in all, in a cell only 7.7 Å wide, so its barrier may depend on that width.", "r²SCAN": -0.68, "PBEsol": -0.96, "RPBE": -0.65}, {"member": "Cr", "note": "For Cr in place of Au, with one Au vacancy, at the boundary: its highest hop along [001] moves 6 atoms at once, by 8.6 Å in all, in a cell only 7.7 Å wide, so its barrier may depend on that width. For Cr as an interstitial, or on a site beside an interstitial Au atom, at the boundary: the host can rebuild around it into a structure that is 0.16 eV lower in r²SCAN, at the relaxations' settings. That was set aside, so its forms here are only metastable, and a route through rebuilt ones might have a lower top."}, {"member": "Cu", "note": "For Cu as an interstitial, or on a site beside an interstitial Au atom, at the boundary: in this narrow cell it can travel through its periodic image, by a closed row of displaced atoms or by leaving a part of itself behind, which is no lone defect's route. Such forms, and the hops whose proposed paths do so, were set aside. ", "r²SCAN": -0.5, "PBEsol": -0.7, "RPBE": -0.36}, {"member": "Ga", "r²SCAN": -0.65, "PBEsol": -0.84, "RPBE": -0.47}, {"member": "Ge", "note": "This cell has three times the area of our usual one for this boundary, in which a defect can join its own image, so other movers' values in that one aren't strictly comparable.", "r²SCAN": -0.62, "PBEsol": -0.81, "RPBE": -0.45}, {"member": "Pd", "note": "For Pd as an interstitial, or on a site beside an interstitial Au atom, at the boundary: in this narrow cell it can travel through its periodic image, by a closed row of displaced atoms or by leaving a part of itself behind, which is no lone defect's route. Such forms, and the hops whose proposed paths do so, were set aside. For Pd as an interstitial, or on a site beside an interstitial Au atom, at the boundary: at its highest point in either direction the two sides have sheared by 0.5 Å, which one defect couldn't do to a wide boundary, so that barrier may depend on the cell's width."}, {"member": "Ag", "r²SCAN": -0.31, "PBEsol": -0.5, "RPBE": -0.29}]}]}